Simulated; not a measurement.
{"series": "Diffusion of Al in place of Co, with one Co vacancy, along grain boundaries of CoSi2 (fluorite)", "what_changes": "the boundary", "about": "These values are gathered from the members' own records, and the series may have further members that aren't given here. A pair of members is compared in the methods that have both. The methods disagree on it if two put it in opposite orders, each by more than any stated margin, and it's otherwise too close to tell if one is within that margin. Signs are counted likewise. A percentage is null where the mean size is within the margin. Agreement between methods doesn't show that they're right.", "quantities": [{"quantity": "migration barrier in the easiest direction, in eV", "methods_and_checks": ["r²SCAN forms and saddles in the DFT code, from a learned potential's search, with the other methods as single points on those structures, scaled to their own lattices. They're at 0 K, with one defect in a small periodic cell. Each migration barrier counts from the lowest state in its own cell, so a boundary that binds the mover can have a higher one than the crystal and still carry more. A migration barrier leaves out the cost of forming the defect. Antisites weren't sought beside a guest, while one of the host's own defects stands for any small group that was found with that atom less or more. Too few measurements could be compared to pass or fail our migration barriers in conducting compounds. The mean error of r²SCAN was 1.56 eV for 3 loosely measured activation energies of guests in films of TiN (205% of their size, with all of ours too high). Such measurements disagree widely, and a film may have open gaps between its grains. "], "members": [{"member": "Σ3 (112)[1-10] symmetric tilt boundary", "note": "At the boundary its lowest form is Al on Si, Si on Co and an empty site of Co, which in r²SCAN is 0.97 eV under the lowest listed one with no antisite. In the perfect crystal its lowest form is Al on Si, Si on Co and an empty site of Co, which in r²SCAN is 0.59 eV under the lowest listed one with no antisite. For Al in place of Co, with one Co vacancy, at the boundary: its lowest form has an atom on another element's site, and might come apart. Such forms weren't sought systematically, so other cells may have one that was missed. In r²SCAN, at the relaxations' settings, it lies 0.40 eV under the lowest relaxed form with none, from which its barriers would be that much lower. The relaxed hops of its routes don't pass that form, so its barriers assume equilibrium between the forms, and leaving it may take more. For Al in place of Co, with one Co vacancy, at the boundary: its route along [1-10] passes a form with an atom on another element's site, and such routes weren't sought systematically.", "r²SCAN": 1.96, "PBEsol": 1.81, "RPBE": 1.75}, {"member": "Σ11 (113)[1-10] symmetric tilt boundary", "note": "At the boundary its lowest form is Al on Si and an empty site of Co, which in r²SCAN is 0.05 eV under the lowest listed one with no antisite. In the perfect crystal its lowest form is Al on Si, Si on Co and an empty site of Co, which in r²SCAN is 0.59 eV under the lowest listed one with no antisite. For Al in place of Co, with one Co vacancy, at the boundary: its lowest form has an atom on another element's site, and might come apart. Such forms weren't sought systematically, so other cells may have one that was missed. In r²SCAN, at the relaxations' settings, it lies 0.06 eV under the lowest relaxed form with none, from which its barriers would be that much lower. The relaxed hops of its routes don't pass that form, so its barriers assume equilibrium between the forms, and leaving it may take more. For Al in place of Co, with one Co vacancy, at the boundary: its route along [1-10] passes a form with an atom on another element's site, and such routes weren't sought systematically. For Al in place of Co, with one Co vacancy, at the boundary: its highest hop along [1-10] moves 3 atoms at once, by 6.7 Å in all, in a cell only 8.4 Å wide, so its barrier may depend on that width. At the boundary a lone Co vacancy's lowest route passes through antisites in r²SCAN. Those weren't sought systematically beside the guest, so the guest's barrier may be too high, and its values don't compare with that vacancy's.", "r²SCAN": 3.61, "PBEsol": 3.55, "RPBE": 3.24}, {"member": "Σ5 (310)[001] symmetric tilt boundary", "note": "At the boundary its lowest form is Al on Si, Si on Co, Si on Co and an empty site of Si, which in r²SCAN is 0.90 eV under the lowest listed one with no antisite. In the perfect crystal its lowest form is Al on Si, Si on Co and an empty site of Co, which in r²SCAN is 0.59 eV under the lowest listed one with no antisite. For Al in place of Co, with one Co vacancy, at the boundary: in this narrow cell it can travel through its periodic image, by a closed row of displaced atoms or by leaving a part of itself behind, which is no lone defect's route. Such forms, and the hops whose proposed paths do so, were set aside. For Al in place of Co, with one Co vacancy, at the boundary: its lowest form has an atom on another element's site, and might come apart. Such forms weren't sought systematically, so other cells may have one that was missed. In r²SCAN, at the relaxations' settings, it lies 0.38 eV under the lowest relaxed form with none, from which its barriers would be that much lower. The relaxed hops of its routes don't pass that form, so its barriers assume equilibrium between the forms, and leaving it may take more. For Al in place of Co, with one Co vacancy, at the boundary: its route along [001] passes a form with an atom on another element's site, and such routes weren't sought systematically. At the boundary a lone Co vacancy's lowest form has antisites in r²SCAN. Those weren't sought systematically beside the guest, so the pair may be only metastable, and its values don't compare with that vacancy's.", "r²SCAN": 3.38, "PBEsol": 3.2, "RPBE": 2.85}], "agreement": {"margin": 0.05, "all methods": {"on_each_member's_sign": {"agree": 3, "disagree": 0}, "on_each_pair's_order": {"agree": 3, "disagree": 0}}, "PBEsol against r²SCAN": {"on_each_member's_sign": {"agree": 3, "disagree": 0}, "on_each_pair's_order": {"agree": 3, "disagree": 0}, "mean_difference": -0.13, "mean_absolute_difference_as_percent_of_the_mean_size": 4.4, "mean_absolute_difference_in_changes_between_members_as_percent_of_their_mean_size": 7.3}, "RPBE against r²SCAN": {"on_each_member's_sign": {"agree": 3, "disagree": 0}, "on_each_pair's_order": {"agree": 3, "disagree": 0}, "mean_difference": -0.37, "mean_absolute_difference_as_percent_of_the_mean_size": 12.4, "mean_absolute_difference_in_changes_between_members_as_percent_of_their_mean_size": 19.4}}}, {"quantity": "segregation energy of the lowest state, in eV (negative where it's bound)", "methods_and_checks": ["r²SCAN forms and saddles in the DFT code, from a learned potential's search, with the other methods as single points on those structures, scaled to their own lattices. They're at 0 K, with one defect in a small periodic cell. Each migration barrier counts from the lowest state in its own cell, so a boundary that binds the mover can have a higher one than the crystal and still carry more. A migration barrier leaves out the cost of forming the defect. Antisites weren't sought beside a guest, while one of the host's own defects stands for any small group that was found with that atom less or more. Too few measurements could be compared to pass or fail our migration barriers in conducting compounds. The mean error of r²SCAN was 1.56 eV for 3 loosely measured activation energies of guests in films of TiN (205% of their size, with all of ours too high). Such measurements disagree widely, and a film may have open gaps between its grains. "], "members": [{"member": "Σ3 (112)[1-10] symmetric tilt boundary", "note": "At the boundary its lowest form is Al on Si, Si on Co and an empty site of Co, which in r²SCAN is 0.97 eV under the lowest listed one with no antisite. In the perfect crystal its lowest form is Al on Si, Si on Co and an empty site of Co, which in r²SCAN is 0.59 eV under the lowest listed one with no antisite. For Al in place of Co, with one Co vacancy, at the boundary: its lowest form has an atom on another element's site, and might come apart. Such forms weren't sought systematically, so other cells may have one that was missed. In r²SCAN, at the relaxations' settings, it lies 0.40 eV under the lowest relaxed form with none, from which its barriers would be that much lower. The relaxed hops of its routes don't pass that form, so its barriers assume equilibrium between the forms, and leaving it may take more. For Al in place of Co, with one Co vacancy, at the boundary: its route along [1-10] passes a form with an atom on another element's site, and such routes weren't sought systematically. For Al in place of Co, with one Co vacancy, in the perfect crystal: its lowest form has an atom on another element's site, and might come apart. Such forms weren't sought systematically, so other cells may have one that was missed. In r²SCAN, at the relaxations' settings, it lies 0.58 eV under the lowest relaxed form with none, from which its barriers would be that much lower. For Al in place of Co, with one Co vacancy, in the perfect crystal: its route in any direction passes a form with an atom on another element's site, and such routes weren't sought systematically. For Al in place of Co, with one Co vacancy, in the perfect crystal: its highest hop in any direction moves 4 atoms at once, by 8.3 Å in all, in a cell only 10.6 Å wide, so its barrier may depend on that width.", "r²SCAN": -1.29, "PBEsol": -1.28, "RPBE": -1.14}, {"member": "Σ11 (113)[1-10] symmetric tilt boundary", "note": "At the boundary its lowest form is Al on Si and an empty site of Co, which in r²SCAN is 0.05 eV under the lowest listed one with no antisite. In the perfect crystal its lowest form is Al on Si, Si on Co and an empty site of Co, which in r²SCAN is 0.59 eV under the lowest listed one with no antisite. For Al in place of Co, with one Co vacancy, at the boundary: its lowest form has an atom on another element's site, and might come apart. Such forms weren't sought systematically, so other cells may have one that was missed. In r²SCAN, at the relaxations' settings, it lies 0.06 eV under the lowest relaxed form with none, from which its barriers would be that much lower. The relaxed hops of its routes don't pass that form, so its barriers assume equilibrium between the forms, and leaving it may take more. For Al in place of Co, with one Co vacancy, at the boundary: its route along [1-10] passes a form with an atom on another element's site, and such routes weren't sought systematically. For Al in place of Co, with one Co vacancy, at the boundary: its highest hop along [1-10] moves 3 atoms at once, by 6.7 Å in all, in a cell only 8.4 Å wide, so its barrier may depend on that width. For Al in place of Co, with one Co vacancy, in the perfect crystal: its lowest form has an atom on another element's site, and might come apart. Such forms weren't sought systematically, so other cells may have one that was missed. In r²SCAN, at the relaxations' settings, it lies 0.58 eV under the lowest relaxed form with none, from which its barriers would be that much lower. For Al in place of Co, with one Co vacancy, in the perfect crystal: its route in any direction passes a form with an atom on another element's site, and such routes weren't sought systematically. For Al in place of Co, with one Co vacancy, in the perfect crystal: its highest hop in any direction moves 4 atoms at once, by 8.3 Å in all, in a cell only 10.6 Å wide, so its barrier may depend on that width. At the boundary a lone Co vacancy's lowest route passes through antisites in r²SCAN. Those weren't sought systematically beside the guest, so the guest's barrier may be too high, and its values don't compare with that vacancy's.", "r²SCAN": -2.02, "PBEsol": -1.88, "RPBE": -1.79}, {"member": "Σ5 (310)[001] symmetric tilt boundary", "note": "At the boundary its lowest form is Al on Si, Si on Co, Si on Co and an empty site of Si, which in r²SCAN is 0.90 eV under the lowest listed one with no antisite. In the perfect crystal its lowest form is Al on Si, Si on Co and an empty site of Co, which in r²SCAN is 0.59 eV under the lowest listed one with no antisite. For Al in place of Co, with one Co vacancy, at the boundary: in this narrow cell it can travel through its periodic image, by a closed row of displaced atoms or by leaving a part of itself behind, which is no lone defect's route. Such forms, and the hops whose proposed paths do so, were set aside. For Al in place of Co, with one Co vacancy, at the boundary: its lowest form has an atom on another element's site, and might come apart. Such forms weren't sought systematically, so other cells may have one that was missed. In r²SCAN, at the relaxations' settings, it lies 0.38 eV under the lowest relaxed form with none, from which its barriers would be that much lower. The relaxed hops of its routes don't pass that form, so its barriers assume equilibrium between the forms, and leaving it may take more. For Al in place of Co, with one Co vacancy, at the boundary: its route along [001] passes a form with an atom on another element's site, and such routes weren't sought systematically. For Al in place of Co, with one Co vacancy, in the perfect crystal: its lowest form has an atom on another element's site, and might come apart. Such forms weren't sought systematically, so other cells may have one that was missed. In r²SCAN, at the relaxations' settings, it lies 0.58 eV under the lowest relaxed form with none, from which its barriers would be that much lower. For Al in place of Co, with one Co vacancy, in the perfect crystal: its route in any direction passes a form with an atom on another element's site, and such routes weren't sought systematically. For Al in place of Co, with one Co vacancy, in the perfect crystal: its highest hop in any direction moves 4 atoms at once, by 8.3 Å in all, in a cell only 10.6 Å wide, so its barrier may depend on that width. At the boundary a lone Co vacancy's lowest form has antisites in r²SCAN. Those weren't sought systematically beside the guest, so the pair may be only metastable, and its values don't compare with that vacancy's.", "r²SCAN": -3.45, "PBEsol": -3.05, "RPBE": -2.8}], "agreement": {"margin": 0.05, "all methods": {"on_each_member's_sign": {"agree": 3, "disagree": 0}, "on_each_pair's_order": {"agree": 3, "disagree": 0}}, "PBEsol against r²SCAN": {"on_each_member's_sign": {"agree": 3, "disagree": 0}, "on_each_pair's_order": {"agree": 3, "disagree": 0}, "mean_difference": 0.183, "mean_absolute_difference_as_percent_of_the_mean_size": 8.1, "mean_absolute_difference_in_changes_between_members_as_percent_of_their_mean_size": 18.1}, "RPBE against r²SCAN": {"on_each_member's_sign": {"agree": 3, "disagree": 0}, "on_each_pair's_order": {"agree": 3, "disagree": 0}, "mean_difference": 0.343, "mean_absolute_difference_as_percent_of_the_mean_size": 15.2, "mean_absolute_difference_in_changes_between_members_as_percent_of_their_mean_size": 23.1}}}, {"quantity": "migration barrier in the easiest direction less the perfect crystal's, in eV", "methods_and_checks": ["r²SCAN forms and saddles in the DFT code, from a learned potential's search, with the other methods as single points on those structures, scaled to their own lattices. They're at 0 K, with one defect in a small periodic cell. Each migration barrier counts from the lowest state in its own cell, so a boundary that binds the mover can have a higher one than the crystal and still carry more. A migration barrier leaves out the cost of forming the defect. Antisites weren't sought beside a guest, while one of the host's own defects stands for any small group that was found with that atom less or more. Too few measurements could be compared to pass or fail our migration barriers in conducting compounds. The mean error of r²SCAN was 1.56 eV for 3 loosely measured activation energies of guests in films of TiN (205% of their size, with all of ours too high). Such measurements disagree widely, and a film may have open gaps between its grains. "], "members": [{"member": "Σ3 (112)[1-10] symmetric tilt boundary", "note": "At the boundary its lowest form is Al on Si, Si on Co and an empty site of Co, which in r²SCAN is 0.97 eV under the lowest listed one with no antisite. In the perfect crystal its lowest form is Al on Si, Si on Co and an empty site of Co, which in r²SCAN is 0.59 eV under the lowest listed one with no antisite. For Al in place of Co, with one Co vacancy, at the boundary: its lowest form has an atom on another element's site, and might come apart. Such forms weren't sought systematically, so other cells may have one that was missed. In r²SCAN, at the relaxations' settings, it lies 0.40 eV under the lowest relaxed form with none, from which its barriers would be that much lower. The relaxed hops of its routes don't pass that form, so its barriers assume equilibrium between the forms, and leaving it may take more. For Al in place of Co, with one Co vacancy, at the boundary: its route along [1-10] passes a form with an atom on another element's site, and such routes weren't sought systematically. For Al in place of Co, with one Co vacancy, in the perfect crystal: its lowest form has an atom on another element's site, and might come apart. Such forms weren't sought systematically, so other cells may have one that was missed. In r²SCAN, at the relaxations' settings, it lies 0.58 eV under the lowest relaxed form with none, from which its barriers would be that much lower. For Al in place of Co, with one Co vacancy, in the perfect crystal: its route in any direction passes a form with an atom on another element's site, and such routes weren't sought systematically. For Al in place of Co, with one Co vacancy, in the perfect crystal: its highest hop in any direction moves 4 atoms at once, by 8.3 Å in all, in a cell only 10.6 Å wide, so its barrier may depend on that width.", "r²SCAN": -0.74, "PBEsol": -0.79, "RPBE": -0.59}, {"member": "Σ11 (113)[1-10] symmetric tilt boundary", "note": "At the boundary its lowest form is Al on Si and an empty site of Co, which in r²SCAN is 0.05 eV under the lowest listed one with no antisite. In the perfect crystal its lowest form is Al on Si, Si on Co and an empty site of Co, which in r²SCAN is 0.59 eV under the lowest listed one with no antisite. For Al in place of Co, with one Co vacancy, at the boundary: its lowest form has an atom on another element's site, and might come apart. Such forms weren't sought systematically, so other cells may have one that was missed. In r²SCAN, at the relaxations' settings, it lies 0.06 eV under the lowest relaxed form with none, from which its barriers would be that much lower. The relaxed hops of its routes don't pass that form, so its barriers assume equilibrium between the forms, and leaving it may take more. For Al in place of Co, with one Co vacancy, at the boundary: its route along [1-10] passes a form with an atom on another element's site, and such routes weren't sought systematically. For Al in place of Co, with one Co vacancy, at the boundary: its highest hop along [1-10] moves 3 atoms at once, by 6.7 Å in all, in a cell only 8.4 Å wide, so its barrier may depend on that width. For Al in place of Co, with one Co vacancy, in the perfect crystal: its lowest form has an atom on another element's site, and might come apart. Such forms weren't sought systematically, so other cells may have one that was missed. In r²SCAN, at the relaxations' settings, it lies 0.58 eV under the lowest relaxed form with none, from which its barriers would be that much lower. For Al in place of Co, with one Co vacancy, in the perfect crystal: its route in any direction passes a form with an atom on another element's site, and such routes weren't sought systematically. For Al in place of Co, with one Co vacancy, in the perfect crystal: its highest hop in any direction moves 4 atoms at once, by 8.3 Å in all, in a cell only 10.6 Å wide, so its barrier may depend on that width. At the boundary a lone Co vacancy's lowest route passes through antisites in r²SCAN. Those weren't sought systematically beside the guest, so the guest's barrier may be too high, and its values don't compare with that vacancy's.", "r²SCAN": 0.92, "PBEsol": 0.96, "RPBE": 0.89}, {"member": "Σ5 (310)[001] symmetric tilt boundary", "note": "At the boundary its lowest form is Al on Si, Si on Co, Si on Co and an empty site of Si, which in r²SCAN is 0.90 eV under the lowest listed one with no antisite. In the perfect crystal its lowest form is Al on Si, Si on Co and an empty site of Co, which in r²SCAN is 0.59 eV under the lowest listed one with no antisite. For Al in place of Co, with one Co vacancy, at the boundary: in this narrow cell it can travel through its periodic image, by a closed row of displaced atoms or by leaving a part of itself behind, which is no lone defect's route. Such forms, and the hops whose proposed paths do so, were set aside. For Al in place of Co, with one Co vacancy, at the boundary: its lowest form has an atom on another element's site, and might come apart. Such forms weren't sought systematically, so other cells may have one that was missed. In r²SCAN, at the relaxations' settings, it lies 0.38 eV under the lowest relaxed form with none, from which its barriers would be that much lower. The relaxed hops of its routes don't pass that form, so its barriers assume equilibrium between the forms, and leaving it may take more. For Al in place of Co, with one Co vacancy, at the boundary: its route along [001] passes a form with an atom on another element's site, and such routes weren't sought systematically. For Al in place of Co, with one Co vacancy, in the perfect crystal: its lowest form has an atom on another element's site, and might come apart. Such forms weren't sought systematically, so other cells may have one that was missed. In r²SCAN, at the relaxations' settings, it lies 0.58 eV under the lowest relaxed form with none, from which its barriers would be that much lower. For Al in place of Co, with one Co vacancy, in the perfect crystal: its route in any direction passes a form with an atom on another element's site, and such routes weren't sought systematically. For Al in place of Co, with one Co vacancy, in the perfect crystal: its highest hop in any direction moves 4 atoms at once, by 8.3 Å in all, in a cell only 10.6 Å wide, so its barrier may depend on that width. At the boundary a lone Co vacancy's lowest form has antisites in r²SCAN. Those weren't sought systematically beside the guest, so the pair may be only metastable, and its values don't compare with that vacancy's.", "r²SCAN": 0.69, "PBEsol": 0.6, "RPBE": 0.51}], "agreement": {"margin": 0.05, "all methods": {"on_each_member's_sign": {"agree": 3, "disagree": 0}, "on_each_pair's_order": {"agree": 3, "disagree": 0}}, "PBEsol against r²SCAN": {"on_each_member's_sign": {"agree": 3, "disagree": 0}, "on_each_pair's_order": {"agree": 3, "disagree": 0}, "mean_difference": -0.0333, "mean_absolute_difference_as_percent_of_the_mean_size": 7.7, "mean_absolute_difference_in_changes_between_members_as_percent_of_their_mean_size": 7.8}, "RPBE against r²SCAN": {"on_each_member's_sign": {"agree": 3, "disagree": 0}, "on_each_pair's_order": {"agree": 3, "disagree": 0}, "mean_difference": -0.02, "mean_absolute_difference_as_percent_of_the_mean_size": 15.3, "mean_absolute_difference_in_changes_between_members_as_percent_of_their_mean_size": 19.9}}}, {"quantity": "activation energy of that mover's dilute flux in the easiest direction less the perfect crystal's, in eV (with the segregation energy counted)", "methods_and_checks": ["r²SCAN forms and saddles in the DFT code, from a learned potential's search, with the other methods as single points on those structures, scaled to their own lattices. They're at 0 K, with one defect in a small periodic cell. Each migration barrier counts from the lowest state in its own cell, so a boundary that binds the mover can have a higher one than the crystal and still carry more. A migration barrier leaves out the cost of forming the defect. Antisites weren't sought beside a guest, while one of the host's own defects stands for any small group that was found with that atom less or more. Too few measurements could be compared to pass or fail our migration barriers in conducting compounds. The mean error of r²SCAN was 1.56 eV for 3 loosely measured activation energies of guests in films of TiN (205% of their size, with all of ours too high). Such measurements disagree widely, and a film may have open gaps between its grains. "], "members": [{"member": "Σ3 (112)[1-10] symmetric tilt boundary", "note": "At the boundary its lowest form is Al on Si, Si on Co and an empty site of Co, which in r²SCAN is 0.97 eV under the lowest listed one with no antisite. In the perfect crystal its lowest form is Al on Si, Si on Co and an empty site of Co, which in r²SCAN is 0.59 eV under the lowest listed one with no antisite. For Al in place of Co, with one Co vacancy, at the boundary: its lowest form has an atom on another element's site, and might come apart. Such forms weren't sought systematically, so other cells may have one that was missed. In r²SCAN, at the relaxations' settings, it lies 0.40 eV under the lowest relaxed form with none, from which its barriers would be that much lower. The relaxed hops of its routes don't pass that form, so its barriers assume equilibrium between the forms, and leaving it may take more. For Al in place of Co, with one Co vacancy, at the boundary: its route along [1-10] passes a form with an atom on another element's site, and such routes weren't sought systematically. For Al in place of Co, with one Co vacancy, in the perfect crystal: its lowest form has an atom on another element's site, and might come apart. Such forms weren't sought systematically, so other cells may have one that was missed. In r²SCAN, at the relaxations' settings, it lies 0.58 eV under the lowest relaxed form with none, from which its barriers would be that much lower. For Al in place of Co, with one Co vacancy, in the perfect crystal: its route in any direction passes a form with an atom on another element's site, and such routes weren't sought systematically. For Al in place of Co, with one Co vacancy, in the perfect crystal: its highest hop in any direction moves 4 atoms at once, by 8.3 Å in all, in a cell only 10.6 Å wide, so its barrier may depend on that width.", "r²SCAN": -2.03, "PBEsol": -2.06, "RPBE": -1.74}, {"member": "Σ11 (113)[1-10] symmetric tilt boundary", "note": "At the boundary its lowest form is Al on Si and an empty site of Co, which in r²SCAN is 0.05 eV under the lowest listed one with no antisite. In the perfect crystal its lowest form is Al on Si, Si on Co and an empty site of Co, which in r²SCAN is 0.59 eV under the lowest listed one with no antisite. For Al in place of Co, with one Co vacancy, at the boundary: its lowest form has an atom on another element's site, and might come apart. Such forms weren't sought systematically, so other cells may have one that was missed. In r²SCAN, at the relaxations' settings, it lies 0.06 eV under the lowest relaxed form with none, from which its barriers would be that much lower. The relaxed hops of its routes don't pass that form, so its barriers assume equilibrium between the forms, and leaving it may take more. For Al in place of Co, with one Co vacancy, at the boundary: its route along [1-10] passes a form with an atom on another element's site, and such routes weren't sought systematically. For Al in place of Co, with one Co vacancy, at the boundary: its highest hop along [1-10] moves 3 atoms at once, by 6.7 Å in all, in a cell only 8.4 Å wide, so its barrier may depend on that width. For Al in place of Co, with one Co vacancy, in the perfect crystal: its lowest form has an atom on another element's site, and might come apart. Such forms weren't sought systematically, so other cells may have one that was missed. In r²SCAN, at the relaxations' settings, it lies 0.58 eV under the lowest relaxed form with none, from which its barriers would be that much lower. For Al in place of Co, with one Co vacancy, in the perfect crystal: its route in any direction passes a form with an atom on another element's site, and such routes weren't sought systematically. For Al in place of Co, with one Co vacancy, in the perfect crystal: its highest hop in any direction moves 4 atoms at once, by 8.3 Å in all, in a cell only 10.6 Å wide, so its barrier may depend on that width. At the boundary a lone Co vacancy's lowest route passes through antisites in r²SCAN. Those weren't sought systematically beside the guest, so the guest's barrier may be too high, and its values don't compare with that vacancy's.", "r²SCAN": -1.11, "PBEsol": -0.92, "RPBE": -0.89}, {"member": "Σ5 (310)[001] symmetric tilt boundary", "note": "At the boundary its lowest form is Al on Si, Si on Co, Si on Co and an empty site of Si, which in r²SCAN is 0.90 eV under the lowest listed one with no antisite. In the perfect crystal its lowest form is Al on Si, Si on Co and an empty site of Co, which in r²SCAN is 0.59 eV under the lowest listed one with no antisite. For Al in place of Co, with one Co vacancy, at the boundary: in this narrow cell it can travel through its periodic image, by a closed row of displaced atoms or by leaving a part of itself behind, which is no lone defect's route. Such forms, and the hops whose proposed paths do so, were set aside. For Al in place of Co, with one Co vacancy, at the boundary: its lowest form has an atom on another element's site, and might come apart. Such forms weren't sought systematically, so other cells may have one that was missed. In r²SCAN, at the relaxations' settings, it lies 0.38 eV under the lowest relaxed form with none, from which its barriers would be that much lower. The relaxed hops of its routes don't pass that form, so its barriers assume equilibrium between the forms, and leaving it may take more. For Al in place of Co, with one Co vacancy, at the boundary: its route along [001] passes a form with an atom on another element's site, and such routes weren't sought systematically. For Al in place of Co, with one Co vacancy, in the perfect crystal: its lowest form has an atom on another element's site, and might come apart. Such forms weren't sought systematically, so other cells may have one that was missed. In r²SCAN, at the relaxations' settings, it lies 0.58 eV under the lowest relaxed form with none, from which its barriers would be that much lower. For Al in place of Co, with one Co vacancy, in the perfect crystal: its route in any direction passes a form with an atom on another element's site, and such routes weren't sought systematically. For Al in place of Co, with one Co vacancy, in the perfect crystal: its highest hop in any direction moves 4 atoms at once, by 8.3 Å in all, in a cell only 10.6 Å wide, so its barrier may depend on that width. At the boundary a lone Co vacancy's lowest form has antisites in r²SCAN. Those weren't sought systematically beside the guest, so the pair may be only metastable, and its values don't compare with that vacancy's.", "r²SCAN": -2.76, "PBEsol": -2.45, "RPBE": -2.29}], "agreement": {"margin": 0.05, "all methods": {"on_each_member's_sign": {"agree": 3, "disagree": 0}, "on_each_pair's_order": {"agree": 3, "disagree": 0}}, "PBEsol against r²SCAN": {"on_each_member's_sign": {"agree": 3, "disagree": 0}, "on_each_pair's_order": {"agree": 3, "disagree": 0}, "mean_difference": 0.157, "mean_absolute_difference_as_percent_of_the_mean_size": 9.0, "mean_absolute_difference_in_changes_between_members_as_percent_of_their_mean_size": 20.6}, "RPBE against r²SCAN": {"on_each_member's_sign": {"agree": 3, "disagree": 0}, "on_each_pair's_order": {"agree": 3, "disagree": 0}, "mean_difference": 0.327, "mean_absolute_difference_as_percent_of_the_mean_size": 16.6, "mean_absolute_difference_in_changes_between_members_as_percent_of_their_mean_size": 15.2}}}]}